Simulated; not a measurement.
{"material": "R-3m HgIn(11-20) on P6₃22 BaAl₂O₄(0001)", "family": "metals on semiconductors and insulators", "design": {"substrate": "BaAl2O4", "film": "HgIn", "fit": 1}, "method": "One abrupt interface between two stoichiometric slabs in vacuum, at 0 K, with the film strained to the substrate. Indices are on the axes of each space group's standard setting. Each crystal was relaxed beforehand in r²SCAN+rVV10 in VASP. The learned potential PET-MAD ranked its faces and endings, and with D3 chose the arrangement, and but for magnetic metals and some other magnets set the film's thinning and inner displacements and each slab's far face, which DFT holds as they are. r²SCAN+rVV10 in our DFT code (PAW, 480 eV, dipole correction) relaxed up to 6 Å on each side of the interface, and the same atoms of each slab alone, for up to three pairs of endings. The values are those of the pair with the highest work of separation less the cost of its two cuts, which is the potential's less what the bare slabs gain in DFT. Band edges are those of the unstrained bulk crystals in HSE06, plus any spin–orbit shift from r²SCAN in VASP, lined up by the atoms' potentials in each slab's middle, and followed to the interface along any field there.", "check_against_measurements": {"summary": "The barriers were compared with published measurements on 249 pairs, whatever face was measured and with a pair's two barriers related by its measured gap, and were 0.45 eV off for electrons and 0.53 for holes (root mean square), with the largest misses on wide gaps. Their differences between two substrates under one metal beat predicting none, though for electrons only narrowly without the gaps of over 5 eV, but those between two metals on one substrate didn't: they were 0.44 eV off against 0.38, though 70% of those measured at 0.2 eV or more had the right sign. The works were compared with those of 62 pairs, mostly from liquid drops on ceramics or glass and then raised by 28% (the median by which the solid metals' calculated surface energies exceed their liquids' measured surface tensions), and were 0.76 J/m² too high on average, most of all on nitrides, SiC and diamond, and their differences were worse than predicting none (1.04 against 0.54 J/m²). The dipole is unchecked. Where two metals' barriers were calculated to differ by 0.65 eV or more, the measured difference was typically a third of that, so a ranking of metals is the calculation's, and may not hold in real contacts. The 25 electron barriers that were calculated at 0.6 eV or less, with 1.5 eV or more for holes, were 0.5 eV too low on average. About a fifth of the library was added after this comparison: most of its magnets, ordered alloys and semimetals, every crystal of over 24 atoms, and those with Pr, Nd or a noble gas. Eleven electron barriers with those metals, seven of them Cr's, were then 0.77 eV off, or 0.43 without Cr on BN, which was 2.2 eV too low. Three more were stopped unfinished.", "properties": {"electron barrier": {"bar": "missed, with an error in a change of substrate of 0.63 eV, against a bar of 0.40 and 1.31 for predicting no change", "least_change_taken_as_resolved": "0.65 eV"}, "hole barrier": {"bar": "missed, with an error in a change of substrate of 0.80 eV, against a bar of 0.40 and 1.71 for predicting no change", "least_change_taken_as_resolved": "0.8 eV"}}, "failed": {"a barrier's change between two metals on one substrate": "an error of 0.44 eV, against a bar of 0.40 and 0.38 for predicting no change", "work of separation": "an error in a change of 1.04 J/m², against a bar of 0.45 and 0.54 for predicting no change"}}, "known_limit": "Against measurements of liquid metals on crystals with a gap, this method's works of separation did worse than predicting no change. They are those of ideal, clean faces, and can be many times the measured ones, above all on diamond, SiC and nitrides.", "warnings": ["Nothing tests how far the two crystals would react in time, or whether this interface could be grown. Other faces, endings or oxygen contents can give very different values."], "caution": "Some of these results are doubtful; see the notes after them.", "substrate": {"formula": "BaAl2O4", "space_group": "P6_322", "lattice_lengths_A": [5.183, 5.183, 8.867], "face": "(0001)", "cells_in_the_ending": 1, "outer_planes_before_relaxing": "BaO, Al at 1.7 Å, O₃ at 2.2 Å, Al at 2.7 Å", "on_the_relaxed_bare_face": "each element's outermost atom lies at a depth of 0.0 Å for O, 0.2 Å for Ba and 1.7 Å for Al", "hse06_gap_eV": 5.63, "r2scan_rvv10_gap_without_spin_orbit_coupling_eV": 4.43, "spin_orbit_coupling_included": true, "bare_ionisation_energy_eV": 5.99, "bare_electron_affinity_eV": 0.35}, "film": {"formula": "HgIn", "space_group": "R-3m", "lattice_lengths_A": [3.67, 3.67, 12.975], "face": "(11-20)", "cells_in_the_ending": 1, "outer_planes_before_relaxing": "HgIn, HgIn at 1.8 Å", "on_the_relaxed_bare_face": "each element's outermost atom lies at a depth of 0.0 Å for Hg and 0.3 Å for In", "note": "The lattice lengths are the unstrained crystal's, and the bare levels the strained film's.", "bare_work_function_eV": 4.05}, "fit": "5 cells of HgIn(11-20) on 6 of BaAl₂O₄(0001), with [1-102] along [1-100], in 139.6 Å² and 280 atoms; the film is strained by +3.0% and −1.4% in the plane and −0.5% along its normal", "values": {"electron_barrier_eV": 1.42, "hole_barrier_eV": 4.21, "work_of_separation_J_per_m2": 0.93, "shortest_distance_across_A": 2.15, "interface_dipole_eV": 2.27}, "standard_errors": {"work_of_separation_J_per_m2": 0.04, "electron_barrier_eV": 0.12, "hole_barrier_eV": 0.12, "interface_dipole_eV": 0.71, "shortest_distance_across_A": 0.11}, "definitions": {"electron_barrier_eV": "The substrate's conduction edge less the Fermi level.", "hole_barrier_eV": "The Fermi level less the substrate's valence edge.", "work_of_separation_J_per_m2": "The energy to part the interface into two relaxed slabs, with the film still strained.", "shortest_distance_across_A": "The shortest distance between an atom of the substrate and one of the film.", "interface_dipole_eV": "How far joining raises the film's levels against the substrate's, from where a common vacuum level puts them.", "standard_errors": "Rough allowances for tied endings, a field in a slab, charge in r²SCAN's bands or a semimetal's gap on the k-mesh. They aren't statistical, and leave out the method's own error."}, "search": ["the learned potential PET-MAD, with D3's dispersion, relaxed 32 placings of 2 pairs of endings, and has a work of separation of 0.93 J/m² for this one", "BaAl₂O₄ ends, before relaxing and in one cell of its face, in BaO, Al at 1.7 Å, O₃ at 2.2 Å, Al at 2.7 Å", "HgIn ends, before relaxing and in one cell of its face, in HgIn, HgIn at 1.8 Å"], "other_endings": ["in the same DFT with BaAl₂O₄ ending in Al, O₃ at 0.5 Å, Al at 1.0 Å, BaO at 2.7 Å, which ranks 0.09 J/m² behind: electron barrier 1.66 eV, hole barrier 3.97 eV, dipole +0.85 eV and work of separation 0.85 J/m², with a bare ionisation energy of 7.17 eV for BaAl₂O₄ and In–O nearest across (its joined cell's furthest atom, of In, moved 2.99 Å; less sure, for a rearranged joined cell, a rearranged bare slab, the start of a reaction or of mixing and a slab that may have changed form)", "another pair of endings ties with the first, in this ranking or in the potential's alone, so its values could have come first"], "bonding": "shortest distance across 2.15 Å (In–O, the film's atom first); contacts within 1.17 times their covalent radii and 0.7 Å of both atoms' shortest: In–O 3.6 per nm² at 2.15–2.18 Å, Hg–Ba 12.2 per nm² at 3.71–4.03 Å, In–Ba 2.1 per nm² at 3.84–3.95 Å", "structure": {"cell_A": [[0.0, 8.978, 0.0], [-15.55, 0.0, 0.0], [0.0, 0.0, 48.0]], "symbols": "Al O O O Al Ba O Al O O O Al Ba O Al O O O Al Ba O Al O O O Al Ba O Al O O O Al Ba O Al O O O Al Ba O Al O O O Al Ba O Al O O O Al Ba O Al O O O Al Ba O Al O O O Al Ba O Al O O O Al Ba O Al O O O Al Ba O Al O O O Al Ba O Al O O O Al Ba O Al O O O Al Ba O Al O O O Al Ba O Al O O O Al Ba O Al O O O Al Ba O Al O O O Al Ba O Al O O O Al Ba O Al O O O Al Ba O Al O O O Al Ba O Al O O O Al Ba O Al O O O Al Ba O Al O O O Al Ba O Al O O O Al Ba O Al O O O Al Ba O Al O O O Al Ba O Al O O O Al Ba O Al O O O Al Ba O Hg In Hg In Hg In Hg In Hg In Hg In Hg In Hg In Hg In Hg In Hg In Hg In Hg In Hg In Hg In Hg In Hg In Hg In Hg In Hg In Hg In Hg In Hg In Hg In Hg In Hg In Hg In Hg In Hg In Hg In Hg In Hg In Hg In Hg In Hg In", "substrate_atoms": 210, "positions_from_the_learned_potential_A": [[-7.78, 1.5, 7.41], [-12.05, 2.89, 7.64], [-9.45, 1.59, 7.62], [-9.63, 4.49, 7.63], [-10.37, 2.99, 8.06], [-10.37, 8.98, 9.8], [-10.36, 2.99, 9.81], [-10.37, 2.99, 11.55], [-11.14, 4.49, 12.03], [-11.28, 1.58, 12.03], [-8.69, 2.91, 12.03], [-7.78, 1.5, 12.51], [-10.37, -0.0, 14.25], [-7.78, 1.5, 14.25], [-7.78, 1.5, 15.99], [-12.05, 2.91, 16.46], [-9.46, 1.58, 16.46], [-9.6, 4.49, 16.46], [-10.37, 2.99, 16.94], [-10.37, -0.0, 18.68], [-10.37, 2.99, 18.68], [-10.37, 2.99, 20.42], [-11.14, 4.49, 20.9], [-11.28, 1.58, 20.9], [-8.69, 2.91, 20.9], [-7.78, 1.5, 21.37], [-10.4, 8.97, 23.07], [-7.78, 1.58, 23.11], [-7.82, 1.49, 24.84], [-12.08, 2.86, 25.45], [-9.5, 1.54, 25.34], [-9.67, 4.46, 25.35], [-10.38, 2.95, 25.9], [-10.28, 8.86, 27.4], [-10.25, 3.01, 27.65], [-10.37, 5.98, 7.41], [-14.64, 7.38, 7.64], [-12.04, 6.08, 7.62], [-12.22, 0.0, 7.63], [-12.96, 7.48, 8.06], [-12.96, 4.49, 9.8], [-12.95, 7.48, 9.81], [-12.96, 7.48, 11.55], [-13.73, 8.98, 12.03], [-13.87, 6.07, 12.03], [-11.28, 7.4, 12.03], [-10.37, 5.99, 12.51], [-12.96, 4.49, 14.25], [-10.37, 5.99, 14.25], [-10.37, 5.99, 15.99], [-14.64, 7.4, 16.46], [-12.05, 6.07, 16.46], [-12.19, 8.98, 16.46], [-12.96, 7.48, 16.94], [-12.96, 4.49, 18.68], [-12.96, 7.48, 18.68], [-12.96, 7.48, 20.42], [-13.73, 8.98, 20.9], [-13.87, 6.07, 20.9], [-11.28, 7.4, 20.9], [-10.37, 5.99, 21.37], [-12.97, 4.47, 23.05], [-10.37, 5.94, 23.1], [-10.43, 5.94, 24.82], [-14.68, 7.34, 25.49], [-12.12, 6.03, 25.26], [-12.24, 8.94, 25.32], [-12.96, 7.45, 25.87], [-13.01, 4.5, 27.37], [-12.74, 7.38, 27.6], [-2.6, 1.5, 7.41], [-6.87, 2.89, 7.64], [-4.26, 1.59, 7.62], [-4.44, 4.49, 7.63], [-5.19, 2.99, 8.06], [-5.19, 8.98, 9.8], [-5.18, 2.99, 9.81], [-5.18, 2.99, 11.55], [-5.95, 4.49, 12.03], [-6.09, 1.58, 12.03], [-3.5, 2.91, 12.03], [-2.59, 1.5, 12.51], [-5.18, -0.0, 14.25], [-2.59, 1.5, 14.25], [-2.59, 1.5, 15.99], [-6.86, 2.91, 16.46], [-4.27, 1.58, 16.46], [-4.41, 4.49, 16.46], [-5.18, 2.99, 16.94], [-5.18, -0.0, 18.68], [-5.18, 2.99, 18.68], [-5.18, 2.99, 20.42], [-5.95, 4.49, 20.9], [-6.09, 1.58, 20.9], [-3.5, 2.91, 20.9], [-2.59, 1.5, 21.37], [-5.19, 8.97, 23.06], [-2.56, 1.48, 23.13], [-2.65, 1.46, 24.87], [-6.93, 2.86, 25.48], [-4.35, 1.55, 25.28], [-4.5, 4.44, 25.4], [-5.23, 2.93, 25.9], [-5.48, 8.93, 27.4], [-5.11, 2.84, 27.64], [-5.19, 5.98, 7.41], [-9.46, 7.38, 7.64], [-6.86, 6.08, 7.62], [-7.03, 0.0, 7.63], [-7.78, 7.48, 8.06], [-7.78, 4.49, 9.8], [-7.77, 7.48, 9.81], [-7.78, 7.48, 11.55], [-8.54, -0.0, 12.03], [-8.69, 6.07, 12.03], [-6.09, 7.4, 12.03], [-5.18, 5.99, 12.51], [-7.78, 4.49, 14.25], [-5.18, 5.99, 14.25], [-5.18, 5.99, 15.99], [-9.46, 7.4, 16.46], [-6.86, 6.07, 16.46], [-7.01, 8.98, 16.46], [-7.78, 7.48, 16.94], [-7.78, 4.49, 18.68], [-7.78, 7.48, 18.68], [-7.78, 7.48, 20.42], [-8.54, -0.0, 20.9], [-8.69, 6.07, 20.9], [-6.09, 7.4, 20.9], [-5.18, 5.99, 21.37], [-7.81, 4.47, 23.05], [-5.1, 6.0, 23.13], [-5.22, 5.95, 24.86], [-9.52, 7.37, 25.28], [-6.94, 6.03, 25.22], [-7.07, 8.93, 25.21], [-7.83, 7.44, 25.74], [-7.88, 4.62, 27.4], [-7.81, 7.48, 27.48], [-12.97, 1.5, 7.41], [-1.68, 2.89, 7.64], [-14.63, 1.59, 7.62], [-14.81, 4.49, 7.63], [-0.0, 2.99, 8.06], [-0.0, 8.98, 9.8], [-15.55, 2.99, 9.81], [-15.55, 2.99, 11.55], [-0.77, 4.49, 12.03], [-0.91, 1.58, 12.03], [-13.87, 2.91, 12.03], [-12.96, 1.5, 12.51], [0.0, 0.0, 14.25], [-12.96, 1.5, 14.25], [-12.96, 1.5, 15.99], [-1.68, 2.91, 16.46], [-14.64, 1.58, 16.46], [-14.78, 4.49, 16.46], [-15.55, 2.99, 16.94], [0.0, 0.0, 18.68], [-15.55, 2.99, 18.68], [-15.55, 2.99, 20.42], [-0.77, 4.49, 20.9], [-0.91, 1.58, 20.9], [-13.87, 2.91, 20.9], [-12.96, 1.5, 21.37], [-0.02, 8.97, 23.06], [-12.94, 1.52, 23.12], [-12.99, 1.47, 24.87], [-1.73, 2.85, 25.42], [-14.69, 1.54, 25.3], [-14.85, 4.45, 25.3], [-0.03, 2.95, 25.85], [-0.08, 8.97, 27.4], [-15.45, 2.96, 27.59], [-0.01, 5.98, 7.41], [-4.28, 7.38, 7.64], [-1.67, 6.08, 7.62], [-1.85, 0.0, 7.63], [-2.6, 7.48, 8.06], [-2.6, 4.49, 9.8], [-2.59, 7.48, 9.81], [-2.59, 7.48, 11.55], [-3.36, 8.98, 12.03], [-3.5, 6.07, 12.03], [-0.91, 7.4, 12.03], [-0.0, 5.99, 12.51], [-2.59, 4.49, 14.25], [-0.0, 5.99, 14.25], [-0.0, 5.99, 15.99], [-4.27, 7.4, 16.46], [-1.68, 6.07, 16.46], [-1.82, 8.98, 16.46], [-2.59, 7.48, 16.94], [-2.59, 4.49, 18.68], [-2.59, 7.48, 18.68], [-2.59, 7.48, 20.42], [-3.36, 8.98, 20.9], [-3.5, 6.07, 20.9], [-0.91, 7.4, 20.9], [-0.0, 5.99, 21.37], [-2.61, 4.48, 23.06], [-15.52, 6.03, 23.12], [-0.04, 5.97, 24.86], [-4.34, 7.33, 25.51], [-1.75, 6.04, 25.26], [-1.91, 8.94, 25.41], [-2.63, 7.42, 25.91], [-2.65, 4.47, 27.4], [-2.41, 7.26, 27.65], [-14.85, 6.13, 40.59], [-0.86, 3.43, 40.45], [-2.41, 5.23, 38.71], [-0.86, 7.92, 38.68], [-14.86, 6.12, 36.9], [-0.86, 3.43, 36.89], [-2.41, 5.23, 35.15], [-0.85, 7.92, 35.15], [-14.47, 6.22, 33.24], [-0.63, 3.83, 33.41], [-2.3, 5.27, 31.32], [-0.76, 8.02, 31.86], [-2.53, 1.48, 29.83], [-0.12, 3.12, 29.73], [-2.41, 0.74, 40.59], [-3.97, 7.03, 40.45], [-5.52, 8.82, 38.71], [-3.97, 2.54, 38.68], [-2.42, 0.73, 36.9], [-3.97, 7.02, 36.89], [-5.52, 8.82, 35.15], [-3.96, 2.54, 35.15], [-2.87, 0.34, 33.34], [-4.34, 6.61, 33.34], [-5.45, 8.72, 31.4], [-3.63, 2.91, 32.19], [-5.32, 5.82, 29.89], [-2.95, 7.62, 29.7], [-8.63, 7.92, 40.59], [-10.19, 5.23, 40.45], [-11.74, 7.03, 38.71], [-10.19, 0.74, 38.68], [-8.64, 7.92, 36.9], [-10.19, 5.22, 36.89], [-11.74, 7.03, 35.15], [-10.18, 0.74, 35.15], [-8.73, 7.69, 33.36], [-10.29, 5.14, 33.37], [-10.63, 5.97, 30.22], [-10.36, 0.1, 31.33], [-13.02, 1.56, 29.82], [-10.39, 2.95, 29.79], [-5.52, 4.33, 40.59], [-7.08, 1.64, 40.45], [-8.63, 3.43, 38.71], [-7.08, 6.13, 38.68], [-5.53, 4.33, 36.9], [-7.08, 1.63, 36.89], [-8.63, 3.44, 35.15], [-7.07, 6.13, 35.15], [-6.02, 4.13, 33.28], [-7.31, 1.39, 33.31], [-7.86, 1.4, 30.14], [-8.07, 4.47, 31.28], [-7.92, 7.32, 30.2], [-5.41, 2.88, 29.77], [-11.74, 2.54, 40.59], [-13.3, 8.82, 40.45], [-14.85, 1.64, 38.71], [-13.3, 4.33, 38.68], [-11.75, 2.53, 36.9], [-13.3, 8.81, 36.89], [-14.85, 1.64, 35.15], [-13.29, 4.33, 35.15], [-11.64, 2.45, 33.28], [-12.9, 8.7, 33.04], [-15.02, 1.56, 32.14], [-12.92, 4.34, 31.42], [-15.27, 5.97, 29.92], [-12.96, 7.64, 29.73]], "relaxed_positions_A": [[-7.78, 1.5, 7.41], [-12.05, 2.89, 7.64], [-9.45, 1.59, 7.62], [-9.63, 4.49, 7.63], [-10.37, 2.99, 8.06], [-10.37, 8.98, 9.8], [-10.36, 2.99, 9.81], [-10.37, 2.99, 11.55], [-11.14, 4.49, 12.03], [-11.28, 1.58, 12.03], [-8.69, 2.91, 12.03], [-7.78, 1.5, 12.51], [-10.37, 0.0, 14.25], [-7.78, 1.5, 14.25], [-7.78, 1.5, 15.99], [-12.05, 2.91, 16.46], [-9.46, 1.58, 16.46], [-9.6, 4.49, 16.46], [-10.37, 2.99, 16.94], [-10.37, 0.0, 18.68], [-10.37, 2.99, 18.68], [-10.37, 2.99, 20.42], [-11.14, 4.49, 20.9], [-11.28, 1.58, 20.9], [-8.69, 2.91, 20.9], [-7.78, 1.5, 21.37], [-10.4, 8.98, 23.11], [-7.81, 1.57, 23.12], [-7.83, 1.5, 24.85], [-12.07, 2.86, 25.45], [-9.5, 1.54, 25.37], [-9.65, 4.46, 25.34], [-10.38, 2.96, 25.93], [-10.28, 8.84, 27.44], [-10.26, 3.07, 27.67], [-10.37, 5.98, 7.41], [-14.64, 7.38, 7.64], [-12.04, 6.08, 7.62], [-12.22, 0.0, 7.63], [-12.96, 7.48, 8.06], [-12.96, 4.49, 9.8], [-12.95, 7.48, 9.81], [-12.96, 7.48, 11.55], [-13.73, 8.98, 12.03], [-13.87, 6.07, 12.03], [-11.28, 7.4, 12.03], [-10.37, 5.99, 12.51], [-12.96, 4.49, 14.25], [-10.37, 5.99, 14.25], [-10.37, 5.99, 15.99], [-14.64, 7.4, 16.46], [-12.05, 6.07, 16.46], [-12.19, 8.98, 16.46], [-12.96, 7.48, 16.94], [-12.96, 4.49, 18.68], [-12.96, 7.48, 18.68], [-12.96, 7.48, 20.42], [-13.73, 8.98, 20.9], [-13.87, 6.07, 20.9], [-11.28, 7.4, 20.9], [-10.37, 5.99, 21.37], [-12.98, 4.47, 23.09], [-10.36, 5.93, 23.1], [-10.42, 5.94, 24.83], [-14.68, 7.34, 25.48], [-12.12, 6.02, 25.24], [-12.24, 8.93, 25.32], [-12.96, 7.44, 25.87], [-13.0, 4.49, 27.4], [-12.7, 7.34, 27.6], [-2.6, 1.5, 7.41], [-6.87, 2.89, 7.64], [-4.26, 1.59, 7.62], [-4.44, 4.49, 7.63], [-5.19, 2.99, 8.06], [-5.19, 8.98, 9.8], [-5.18, 2.99, 9.81], [-5.18, 2.99, 11.55], [-5.95, 4.49, 12.03], [-6.09, 1.58, 12.03], [-3.5, 2.91, 12.03], [-2.59, 1.5, 12.51], [-5.18, 0.0, 14.25], [-2.59, 1.5, 14.25], [-2.59, 1.5, 15.99], [-6.86, 2.91, 16.46], [-4.27, 1.58, 16.46], [-4.41, 4.49, 16.46], [-5.18, 2.99, 16.94], [-5.18, 0.0, 18.68], [-5.18, 2.99, 18.68], [-5.18, 2.99, 20.42], [-5.95, 4.49, 20.9], [-6.09, 1.58, 20.9], [-3.5, 2.91, 20.9], [-2.59, 1.5, 21.37], [-5.2, 8.97, 23.1], [-2.58, 1.48, 23.12], [-2.65, 1.47, 24.87], [-6.93, 2.88, 25.44], [-4.36, 1.55, 25.27], [-4.49, 4.45, 25.33], [-5.23, 2.95, 25.87], [-5.51, 8.94, 27.43], [-5.11, 2.9, 27.61], [-5.19, 5.98, 7.41], [-9.46, 7.38, 7.64], [-6.86, 6.08, 7.62], [-7.03, 0.0, 7.63], [-7.78, 7.48, 8.06], [-7.78, 4.49, 9.8], [-7.77, 7.48, 9.81], [-7.78, 7.48, 11.55], [-8.54, 0.0, 12.03], [-8.69, 6.07, 12.03], [-6.09, 7.4, 12.03], [-5.18, 5.99, 12.51], [-7.78, 4.49, 14.25], [-5.18, 5.99, 14.25], [-5.18, 5.99, 15.99], [-9.46, 7.4, 16.46], [-6.86, 6.07, 16.46], [-7.01, 8.98, 16.46], [-7.78, 7.48, 16.94], [-7.78, 4.49, 18.68], [-7.78, 7.48, 18.68], [-7.78, 7.48, 20.42], [-8.54, 0.0, 20.9], [-8.69, 6.07, 20.9], [-6.09, 7.4, 20.9], [-5.18, 5.99, 21.37], [-7.82, 4.47, 23.09], [-5.11, 6.03, 23.12], [-5.22, 5.96, 24.86], [-9.53, 7.37, 25.28], [-6.93, 6.04, 25.22], [-7.07, 8.93, 25.21], [-7.84, 7.45, 25.75], [-7.87, 4.63, 27.44], [-7.82, 7.48, 27.48], [-12.97, 1.5, 7.41], [-1.68, 2.89, 7.64], [-14.63, 1.59, 7.62], [-14.81, 4.49, 7.63], [-0.0, 2.99, 8.06], [-0.0, 8.98, 9.8], [-15.55, 2.99, 9.81], [-15.55, 2.99, 11.55], [-0.77, 4.49, 12.03], [-0.91, 1.58, 12.03], [-13.87, 2.91, 12.03], [-12.96, 1.5, 12.51], [0.0, 0.0, 14.25], [-12.96, 1.5, 14.25], [-12.96, 1.5, 15.99], [-1.68, 2.91, 16.46], [-14.64, 1.58, 16.46], [-14.78, 4.49, 16.46], [-15.55, 2.99, 16.94], [0.0, 0.0, 18.68], [-15.55, 2.99, 18.68], [-15.55, 2.99, 20.42], [-0.77, 4.49, 20.9], [-0.91, 1.58, 20.9], [-13.87, 2.91, 20.9], [-12.96, 1.5, 21.37], [-0.02, 8.96, 23.1], [-12.92, 1.52, 23.12], [-12.98, 1.47, 24.87], [-1.73, 2.87, 25.39], [-14.69, 1.54, 25.27], [-14.84, 4.45, 25.3], [-0.03, 2.95, 25.83], [-0.06, 8.99, 27.43], [-15.46, 2.92, 27.57], [-0.01, 5.98, 7.41], [-4.28, 7.38, 7.64], [-1.67, 6.08, 7.62], [-1.85, 0.0, 7.63], [-2.6, 7.48, 8.06], [-2.6, 4.49, 9.8], [-2.59, 7.48, 9.81], [-2.59, 7.48, 11.55], [-3.36, 8.98, 12.03], [-3.5, 6.07, 12.03], [-0.91, 7.4, 12.03], [0.0, 5.99, 12.51], [-2.59, 4.49, 14.25], [0.0, 5.99, 14.25], [0.0, 5.99, 15.99], [-4.27, 7.4, 16.46], [-1.68, 6.07, 16.46], [-1.82, 8.98, 16.46], [-2.59, 7.48, 16.94], [-2.59, 4.49, 18.68], [-2.59, 7.48, 18.68], [-2.59, 7.48, 20.42], [-3.36, 8.98, 20.9], [-3.5, 6.07, 20.9], [-0.91, 7.4, 20.9], [0.0, 5.99, 21.37], [-2.62, 4.48, 23.1], [-15.49, 6.04, 23.12], [-0.03, 5.97, 24.86], [-4.34, 7.34, 25.51], [-1.75, 6.05, 25.21], [-1.9, 8.95, 25.38], [-2.62, 7.43, 25.89], [-2.66, 4.48, 27.4], [-2.34, 7.25, 27.61], [-14.9, 6.04, 40.55], [-0.91, 3.35, 40.41], [-2.47, 5.15, 38.67], [-0.91, 7.84, 38.64], [-14.91, 6.04, 36.86], [-0.91, 3.34, 36.85], [-2.46, 5.15, 35.11], [-0.9, 7.84, 35.11], [-14.65, 6.15, 33.18], [-0.72, 3.69, 33.4], [-2.32, 5.37, 31.42], [-0.66, 8.2, 31.72], [-2.59, 1.51, 29.71], [-0.16, 3.12, 29.72], [-2.46, 0.66, 40.55], [-4.02, 6.94, 40.41], [-5.58, 8.74, 38.67], [-4.02, 2.45, 38.64], [-2.47, 0.65, 36.86], [-4.02, 6.94, 36.85], [-5.57, 8.74, 35.11], [-4.01, 2.46, 35.11], [-2.88, 0.23, 33.32], [-4.42, 6.56, 33.28], [-5.33, 8.86, 31.37], [-3.52, 2.85, 32.15], [-5.24, 5.87, 29.84], [-2.88, 7.65, 29.65], [-8.68, 7.84, 40.55], [-10.24, 5.15, 40.41], [-11.8, 6.94, 38.67], [-10.24, 0.66, 38.64], [-8.69, 7.83, 36.86], [-10.24, 5.14, 36.85], [-11.79, 6.94, 35.11], [-10.23, 0.66, 35.11], [-8.84, 7.59, 33.35], [-10.41, 5.01, 33.33], [-10.55, 6.03, 30.19], [-10.3, 0.06, 31.28], [-12.99, 1.54, 29.65], [-10.4, 2.96, 29.84], [-5.57, 4.25, 40.55], [-7.13, 1.56, 40.41], [-8.69, 3.35, 38.67], [-7.13, 6.05, 38.64], [-5.58, 4.24, 36.86], [-7.13, 1.55, 36.85], [-8.68, 3.35, 35.11], [-7.12, 6.05, 35.11], [-5.97, 4.0, 33.3], [-7.31, 1.3, 33.24], [-7.82, 1.41, 30.05], [-8.06, 4.45, 31.36], [-7.78, 7.31, 30.26], [-5.36, 2.95, 29.75], [-11.79, 2.45, 40.55], [-13.35, 8.74, 40.41], [-14.91, 1.56, 38.67], [-13.35, 4.25, 38.64], [-11.8, 2.45, 36.86], [-13.35, 8.73, 36.85], [-14.9, 1.56, 35.11], [-13.34, 4.25, 35.11], [-11.77, 2.32, 33.14], [-12.88, 8.51, 32.93], [-14.76, 1.65, 32.08], [-12.99, 4.43, 31.35], [-15.4, 5.98, 29.8], [-12.99, 7.58, 29.75]], "largest_force_eV_per_A": 0.065}, "notes_on_the_results": {"warnings": ["The joined cell has rearranged, moving an atom of Hg in HgIn by 2.6 Å, and another search could end elsewhere.", "The crystals have begun to react or mix, and the values include that. These atoms have lost at least half of their shortest bonds to their own crystal, and are bonded to the other: 1 Hg of HgIn (from In to Ba).", "Alone, the slab of HgIn has rearranged, moving an atom of Hg by 2.3 Å, much as in the joined cell. Its bare levels are that slab's, and the work is measured against it.", "In the joined cell, through much of the slab of HgIn, some distances between neighbours have changed by about 0.5 Å beyond any strain, so it may no longer have the structure that is named."]}, "run_times": ["structure search with the learned potential PET-MAD and D3 (280 atoms): 724 s on 16 vCPUs (Intel Xeon).", "r²SCAN+rVV10 potentials and edges of a bulk crystal in our DFT code (14 atoms): 6 s on 16 vCPUs (AMD EPYC).", "HSE06 band edges of a bulk crystal in our DFT code (14 atoms): 11 s on 16 vCPUs (AMD EPYC).", "r²SCAN+rVV10 relaxation of a slab in our DFT code, 5 runs (70 to 280 atoms): 198 to 2,296 s each on 16 vCPUs (AMD EPYC, Intel Xeon).", "r²SCAN+rVV10 single point of a slab in our DFT code, 2 runs (280 atoms): 478 to 503 s each on 60 vCPUs (AMD EPYC).", "r²SCAN+rVV10 single point of a slab in our DFT code, 3 runs (70 to 210 atoms): 113 to 394 s each on 16 vCPUs (AMD EPYC)."]}